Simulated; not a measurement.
{"property": "binding of a point defect to a dislocation", "host": "Al", "host_structure": "fcc", "dislocation": "1/2⟨110⟩ edge dislocation", "burgers_vector": "1/2⟨110⟩, 2.84 Å long", "line": "⟨112⟩", "glide_plane": "{111}", "defect": "Zn in place of Al", "series": ["Substitutes for Al, and its vacancy, at the 1/2⟨110⟩ edge dislocation in Al, by defect", "Zn in place of Al at the dislocations of Al, by dislocation", "Substitutional Zn at the 1/2⟨110⟩ edge dislocation in fcc elements, by host"], "definition": "The defect's energy in the perfect crystal less that at its best place found at the core, each over the same cell without it, so that a positive value means attraction. The defect is defined by the atoms added and removed, and may take any shape.", "cell": "A periodic cell of 744 atoms, 9.8 Å long along the line, has two straight dislocations of opposite sign. Each lies 25 Å from the nearest other, and the cell was strained to cancel its mean normal stresses across the line, which leaves shear stresses of up to 0.4 GPa. Like dislocations repeat every 44 Å on a glide plane, which makes a split or spread core narrower than a lone one. One dislocation takes the defect.", "method": "Plane-wave PAW DFT in our DFT code, at 0 K, with no vibrations or spin–orbit coupling. Every run has a cutoff of 330 eV (the middle of its fade, and below the program's default for many elements) and Gaussian smearing of 0.25 eV. PBEsol relaxed the structures, at its own lattice. The values in r²SCAN and RPBE are single points on those, scaled to each one's own volume. Each supercell's energy follows our DFT code's search for lower electronic states, magnetic ones included. The reference is a perfect supercell of 288 atoms with the same length along the line. Forces are under 0.02 eV/Å, with the atoms over 11 Å across the line from the defect held, on a 1×1×2 k-mesh that is shifted by a quarter step. Half-shifted meshes of 2×2×7 and 3×3×7 in the two cells, run from the same moments with no new search, change PBEsol's binding by -0.01 eV, which is added to each method's value. They also decide between places within 0.08 eV.", "search": "At the core the learned potential PET-MAD made 45 relaxations, from unlike sites and from random leaps. DFT relaxed 6 structures: the lowest of those and some sites picked for their strain or bonding. The perfect crystal was searched likewise, with 1 in DFT.", "known_errors": "This kind of calculation narrowly missed its check against measurements. r²SCAN gave 9 of 13 bindings within a factor of 1.5 (median error 18%), while H in Al, N in Fe, O in Ta and Ag in Al were 36 to 70% too weak. Differences between like cases had 13 of 16 signs right, but a median error of 53%, where 50% was allowed. That covers only the hosts Al, Fe, Ni, Cu, Ag, Ta and W. In a test with embedded-atom potentials, this cell bound a vacancy 16% more strongly in Al and 26% more strongly in Cu than a cell over twice as wide. In 5 DFT repeats, a line at least half as long again changed the binding by 0.015 eV (3%) on average. In 11 random cases, a search twice as wide and from another seed changed none by over 0.03 eV (3%). On nine bindings in Al, Cu, Mo and W, eight of them in smaller cells, r²SCAN in VASP differed by 0.012 eV (2%) on average, and by at most 0.035 eV (9%). On 27 in Al, Nb and Ta it differed by 0.029 eV (4%) on average, and most for Fe, whose moments differed too: by 0.12 eV (14%) in Ta, and by 0.23 eV in Nb, where our DFT code found no binding. In 58 tests of r²SCAN, PBEsol and RPBE on small cells, these settings gave forces within 0.5% of those at 600 eV with the default cores.", "binding_energy_eV": {"PBEsol": 0.09, "r²SCAN": 0.1, "RPBE": 0.06}, "agreement": "All find attraction. They span 0.04 eV, or 48% of their mean size.", "by_place": {"about": "PBEsol's binding at each unlike place that it relaxed, on the relaxations' mesh, plus the finer meshes' change of the best place's binding. So the other rows can be 0.1 eV off.", "columns": ["x from the core's middle (Å)", "y", "the clean site's volume (% over the crystal's)", "nearest atoms", "binding (eV)"], "rows": [[3.2, -1.1, -2.0, "11 Al at 2.64–2.90 Å", 0.09], [4.6, -1.0, -1.9, "11 Al at 2.64–2.88 Å", 0.08], [-2.1, -1.1, -1.7, "11 Al at 2.63–2.92 Å", 0.08], [3.3, -3.4, -2.4, "12 Al at 2.70–2.93 Å", 0.03], [3.4, -12.7, 0.0, "12 Al at 2.81–2.85 Å", 0.0, "between the dislocations"], [-2.5, 1.4, 8.0, "12 Al at 2.71–3.19 Å", -0.01]]}, "structures_in_PBEsol": {"about": "Of the main states. Atoms are given in Å from the guest, with z along the line, and at the core y normal to {111}. The crystal's nearest neighbours are 2.84 Å apart. A Löwdin charge depends on its basis, and suits only a comparison of the two places.", "clean_core": {"atoms_unlike_the_crystal's_by_common_neighbour_analysis_in_4.92_ang_of_line": {"hcp": 7, "other": 8}}, "at_the_core": {"ang_from_the_core's_middle": 3.4, "side": "the extra half-plane's (compressed)", "clean_site's_Voronoi_volume_percent_over_the_crystal's": -2.0, "nearest_atoms": "11 Al at 2.64–2.90 Å", "ang_off_its_site": 0.04, "host_atoms_that_moved_over_0.3_bonds": 0, "Lowdin_charge_e": 1.24, "moment_added_to_the_cell_muB": 0.0, "atoms": ["Zn 0.00 0.00 0.00", "Al -2.63 0.08 -0.09", "Al 2.64 0.16 0.10", "Al -1.32 0.05 2.38", "Al 0.58 2.40 1.15", "Al 1.32 0.08 -2.38", "Al -1.30 -2.33 -0.75", "Al 1.42 -2.28 -0.71", "Al -0.99 2.40 -1.20", "Al -1.34 0.03 -2.53", "Al 1.34 0.05 2.52", "Al 0.06 -2.33 1.73", "Al 2.15 2.51 -1.37", "Al -2.57 2.43 1.31", "Al -2.66 -2.34 1.70", "Al 0.06 -2.32 -3.19", "Al 2.80 -2.21 1.76"]}, "in_the_perfect_crystal": {"nearest_atoms": "12 Al at 2.83 Å", "ang_off_its_site": 0.0, "host_atoms_that_moved_over_0.3_bonds": 0, "Lowdin_charge_e": 1.23, "moment_added_to_the_cell_muB": 0.0, "atoms": ["Zn 0.00 0.00 0.00", "Al -2.83 0.00 0.00", "Al 2.83 0.00 0.00", "Al 0.00 -2.31 1.63", "Al 0.00 2.31 -1.63", "Al -1.41 0.00 -2.45", "Al -1.41 -2.31 -0.82", "Al 1.41 0.00 2.45", "Al 1.41 2.31 0.82", "Al 1.41 -2.31 -0.82", "Al -1.41 2.31 0.82", "Al 1.41 0.00 -2.45", "Al -1.41 0.00 2.45", "Al -2.84 2.32 -1.64", "Al 2.84 -2.32 1.64", "Al -2.84 -2.32 1.64", "Al 2.84 2.32 -1.64", "Al 0.00 -2.32 -3.28", "Al 0.00 2.32 3.28"]}}, "run_times": ["PBEsol relaxation of the host alone in the dipole's cell, with a search for lower electronic states, in our DFT code (744 atoms): 41 s on one H100.", "a search of a defect's sites and shapes, with the learned potential PET-MAD, 2 runs (288 to 744 atoms): 129 to 139 s each on 16 vCPUs (AMD EPYC).", "PBEsol relaxation of the defect in the dipole's cell, with a search for lower electronic states, in our DFT code, 5 runs (744 atoms): 42 to 50 s each on one H200.", "PBEsol relaxation of the defect in the dipole's cell, with a search for lower electronic states, in our DFT code (744 atoms): 45 s on one H100.", "PBEsol single point of the host alone in the dipole's cell, on a finer mesh, in our DFT code (744 atoms): 31 s on one H100.", "PBEsol single point of the defect in the dipole's cell, on a finer mesh, in our DFT code, 3 runs (744 atoms): 30 to 37 s each on one H200.", "r²SCAN single point of the defect in the dipole's cell, with a search for lower electronic states, in our DFT code (744 atoms): 43 s on one H200.", "r²SCAN single point of the host alone in the dipole's cell, with a search for lower electronic states, in our DFT code (744 atoms): 47 s on one H100.", "RPBE single point of the defect in the dipole's cell, with a search for lower electronic states, in our DFT code (744 atoms): 34 s on one H200.", "RPBE single point of the host alone in the dipole's cell, with a search for lower electronic states, in our DFT code (744 atoms): 30 s on one H200.", "PBEsol relaxation of the host alone in the perfect supercell, with a search for lower electronic states, in our DFT code (288 atoms): 209 s on 8 vCPUs (AMD EPYC).", "PBEsol relaxation of the defect in the perfect supercell, with a search for lower electronic states, in our DFT code (288 atoms): 285 s on 8 vCPUs (AMD EPYC).", "PBEsol single point of the host alone in the perfect supercell, on a finer mesh, in our DFT code (288 atoms): 161 s on 32 vCPUs (AMD EPYC).", "PBEsol single point of the defect in the perfect supercell, on a finer mesh, in our DFT code (288 atoms): 123 s on 32 vCPUs (AMD EPYC).", "r²SCAN single point of the defect in the perfect supercell, with a search for lower electronic states, in our DFT code (288 atoms): 298 s on 8 vCPUs (AMD EPYC).", "r²SCAN single point of the host alone in the perfect supercell, with a search for lower electronic states, in our DFT code (288 atoms): 309 s on 8 vCPUs (AMD EPYC).", "RPBE single point of the defect in the perfect supercell, with a search for lower electronic states, in our DFT code (288 atoms): 224 s on 8 vCPUs (AMD EPYC).", "RPBE single point of the host alone in the perfect supercell, with a search for lower electronic states, in our DFT code (288 atoms): 231 s on 8 vCPUs (AMD EPYC)."]}